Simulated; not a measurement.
{"material": "P-4m2 InGaAs₂(100) [zincblende (110)] on I-42m Cu₂HgSiTe₄(001)", "family": "junctions of semiconductors and insulators", "design": {"substrate": "Cu2HgSiTe4", "film": "InGaAs2", "fit": 1}, "method": "One abrupt interface between two stoichiometric slabs in vacuum, at 0 K, with the film strained to the substrate. Indices are on the axes of each space group's standard setting. Each crystal was relaxed beforehand in r²SCAN+rVV10 in VASP. The learned potential PET-MAD ranked its faces and endings, and with D3 chose the arrangement, and but for magnetic metals and some other magnets set the film's thinning and inner displacements and each slab's far face, which DFT holds as they are. r²SCAN+rVV10 in our DFT code (PAW, 480 eV, dipole correction) relaxed up to 6 Å on each side of the interface, and the same atoms of each slab alone, for up to three pairs of endings. The values are those of the pair with the highest work of separation less the cost of its two cuts, which is the potential's less what the bare slabs gain in DFT. Band edges are those of the unstrained bulk crystals in HSE06, plus any spin–orbit shift from r²SCAN in VASP, lined up by the atoms' potentials in each slab's middle, and followed to the interface along any field there.", "check_against_measurements": {"summary": "The valence offsets were compared with published measurements on 103 pairs, whatever face was measured, and the conduction offsets on 40, many of them derived from measured gaps. They were 0.91 and 0.93 eV off (root mean square). Half of the valence offsets were within 0.38 eV, but 19 missed by over 1 eV, and the worst by 3.9 eV. Sorted afterwards, those with a face that is said to be made neutral by a partly filled plane, or with a warning of a field, did no better than predicting no change, and those with a gap of over 6 eV were about 1.2 eV off. The work and the dipole are unchecked. About a fifth of the library was added after this comparison: most of its magnets, ordered alloys and semimetals, every crystal of over 24 atoms, and those with Pr, Nd or a noble gas.", "properties": {"valence offset": {"bar": "missed, with a mean error in a change of 0.92 eV, against a bar of 0.35 and 1.76 for predicting no change", "least_change_taken_as_resolved": "0.95 eV"}, "conduction offset": {"bar": "missed, with a mean error in a change of 0.70 eV, against a bar of 0.35 and 1.42 for predicting no change", "least_change_taken_as_resolved": "0.95 eV"}}}, "warnings": ["Spin–orbit coupling may close or invert Cu₂HgSiTe₄'s gap, which these edges don't allow for, so they may be out by a few tenths of an eV.", "Under this face, InGaAs₂'s ordered cell has planes with unlike shares of In and Ga, where a random alloy's are alike. So its bare levels and the values belong to this ordering and ending, and needn't be the alloy's.", "InGaAs₂ is a small ordered cell, which stands for a crystal whose mixed atoms are usually disordered. Its gap and band edges may differ from a random one's by a few tenths of an eV.", "Nothing tests how far the two crystals would react in time, or whether this interface could be grown. Other faces, endings or oxygen contents can give very different values."], "caution": "Some of these results are doubtful; see the notes after them.", "substrate": {"formula": "Cu2HgSiTe4", "space_group": "I-42m", "lattice_lengths_A": [6.121, 6.121, 11.793], "face": "(001)", "cells_in_the_ending": 1, "outer_planes_before_relaxing": "Cu, Te₂ at 1.4 Å, HgSi at 2.9 Å (the cut goes through a plane of Cu₂, and leaves it partly filled, with Cu)", "on_the_relaxed_bare_face": "each element's outermost atom lies at a depth of 0.0 Å for Cu, 0.0 Å for Te, 1.6 Å for Hg and 1.7 Å for Si", "hse06_gap_eV": 0.69, "r2scan_rvv10_gap_without_spin_orbit_coupling_eV": 0.3, "spin_orbit_coupling_included": true, "bare_ionisation_energy_eV": 4.79, "bare_electron_affinity_eV": 4.1}, "film": {"formula": "InGaAs2", "space_group": "P-4m2", "lattice_lengths_A": [4.129, 4.129, 5.929], "face": "(100)", "cells_in_the_ending": 1, "outer_planes_before_relaxing": "InAs, GaAs at 2.1 Å", "on_the_relaxed_bare_face": "each element's outermost atom lies at a depth of 0.0 Å for As, 0.7 Å for In and 2.2 Å for Ga", "note": "The lattice lengths are the unstrained crystal's, and the bare levels the strained film's.", "hse06_gap_eV": 0.56, "r2scan_rvv10_gap_without_spin_orbit_coupling_eV": 0.33, "spin_orbit_coupling_included": true, "bare_ionisation_energy_eV": 5.0, "bare_electron_affinity_eV": 4.44}, "fit": "3 cells of InGaAs₂(100) on 2 of Cu₂HgSiTe₄(001), with [001] along [100], in 74.9 Å² and 136 atoms; the film is strained by +3.2% and −1.2% in the plane and −1.0% along its normal", "values": {"valence_offset_eV": -0.21, "conduction_offset_eV": -0.34, "work_of_separation_J_per_m2": 0.5, "shortest_distance_across_A": 2.32, "interface_dipole_eV": -0.0, "alignment": "staggered (type II), with the lower conduction edge in InGaAs₂ and the higher valence edge in Cu₂HgSiTe₄"}, "standard_errors": {"valence_offset_eV": 0.2, "conduction_offset_eV": 0.2, "interface_dipole_eV": 0.2}, "definitions": {"valence_offset_eV": "The film's valence edge less the substrate's.", "conduction_offset_eV": "The film's conduction edge less the substrate's.", "work_of_separation_J_per_m2": "The energy to part the interface into two relaxed slabs, with the film still strained.", "shortest_distance_across_A": "The shortest distance between an atom of the substrate and one of the film.", "interface_dipole_eV": "How far joining raises the film's levels against the substrate's, from where a common vacuum level puts them.", "standard_errors": "Rough allowances for tied endings, a field in a slab, charge in r²SCAN's bands or a semimetal's gap on the k-mesh. They aren't statistical, and leave out the method's own error."}, "search": ["the learned potential PET-MAD, with D3's dispersion, relaxed 32 placings of 2 pairs of endings, and has a work of separation of 0.48 J/m² for this one", "Cu₂HgSiTe₄ ends, before relaxing and in one cell of its face, in Cu, Te₂ at 1.4 Å, HgSi at 2.9 Å (the cut goes through a plane of Cu₂, and leaves it partly filled, with Cu)", "InGaAs₂ ends, before relaxing and in one cell of its face, in InAs, GaAs at 2.1 Å", "InGaAs₂'s indices are on its ordered cell's axes, and its (100) is the (110) face of its parent zincblende"], "other_endings": ["in the same DFT with InGaAs₂ ending in GaAs, InAs at 2.1 Å, which ranks 0.10 J/m² behind: valence offset −0.72 eV, conduction offset −0.85 eV, dipole −0.30 eV and work of separation 0.40 J/m², with a bare ionisation energy of 5.21 eV for InGaAs₂ and As–Cu nearest across (its joined cell's furthest atom, of Cu, moved 0.75 Å; less sure, for charge in r²SCAN's own bands and a rearranged bare slab)"], "bonding": "shortest distance across 2.32 Å (As–Cu, the film's atom first); contacts within 1.17 times their covalent radii and 0.7 Å of both atoms' shortest: As–Cu 2.7 per nm² at 2.32–2.38 Å", "structure": {"cell_A": [[6.121, 0.0, 0.0], [0.0, 12.243, 0.0], [0.0, 0.0, 60.48]], "symbols": "Cu Te Te Hg Si Te Te Cu Cu Te Te Hg Si Te Te Cu Cu Te Te Hg Si Te Te Cu Cu Te Te Hg Si Te Te Cu Cu Te Te Hg Si Te Te Cu Cu Te Te Hg Si Te Te Cu Cu Te Te Hg Si Te Te Cu Cu Te Te Hg Si Te Te Cu Ga As In As Ga As In As Ga As In As Ga As In As Ga As In As Ga As In As Ga As In As Ga As In As Ga As In As Ga As In As Ga As In As Ga As In As Ga As In As Ga As In As Ga As In As Ga As In As Ga As In As Ga As In As", "substrate_atoms": 64, "positions_from_the_learned_potential_A": [[3.06, 0.05, 6.94], [1.2, 4.62, 6.97], [4.97, 1.53, 6.97], [3.05, 3.05, 8.47], [6.12, 12.24, 8.63], [4.69, 4.71, 10.19], [1.43, 1.41, 10.19], [6.12, 3.06, 11.54], [3.06, 6.12, 11.54], [4.46, 1.66, 12.89], [1.66, 4.46, 12.89], [0.0, 0.0, 14.49], [3.06, 3.06, 14.49], [1.66, 1.66, 16.09], [4.46, 4.46, 16.09], [3.06, 0.0, 17.44], [0.0, 3.06, 17.44], [1.4, 4.72, 18.79], [4.72, 1.4, 18.79], [3.06, 3.06, 20.38], [0.0, 0.0, 20.38], [4.72, 4.72, 21.98], [1.4, 1.4, 21.98], [6.12, 3.06, 23.33], [3.06, 6.12, 23.33], [4.52, 1.63, 24.7], [1.62, 4.48, 24.73], [6.04, 12.08, 26.42], [3.07, 3.02, 26.24], [1.78, 1.49, 27.79], [4.21, 4.46, 28.02], [6.0, 2.89, 28.69], [3.06, 6.17, 6.94], [1.2, 10.75, 6.97], [4.97, 7.65, 6.97], [3.05, 9.17, 8.47], [6.12, 6.12, 8.63], [4.69, 10.83, 10.19], [1.43, 7.53, 10.19], [6.12, 9.18, 11.54], [3.06, 12.24, 11.54], [4.46, 7.78, 12.89], [1.66, 10.58, 12.89], [0.0, 6.12, 14.49], [3.06, 9.18, 14.49], [1.66, 7.78, 16.09], [4.46, 10.58, 16.09], [3.06, 6.12, 17.44], [0.0, 9.18, 17.44], [1.4, 10.84, 18.79], [4.72, 7.52, 18.79], [3.06, 9.18, 20.38], [0.0, 6.12, 20.38], [4.72, 10.84, 21.98], [1.4, 7.52, 21.98], [6.12, 9.18, 23.33], [3.06, 12.24, 23.33], [4.51, 7.74, 24.69], [1.62, 10.6, 24.64], [6.03, 6.05, 26.47], [3.05, 9.19, 26.17], [1.78, 7.76, 27.82], [4.16, 10.64, 27.91], [0.15, 9.53, 28.54], [4.97, 10.54, 52.77], [3.85, 0.34, 53.54], [2.33, 0.33, 51.35], [0.67, 10.54, 51.16], [5.34, 10.53, 49.14], [3.92, 0.33, 49.2], [2.3, 0.34, 47.12], [0.65, 10.54, 47.12], [5.36, 10.52, 45.08], [3.95, 0.32, 45.08], [2.3, 0.34, 43.03], [0.65, 10.54, 43.03], [5.36, 10.52, 40.99], [3.95, 0.32, 40.99], [2.3, 0.34, 38.94], [0.65, 10.54, 38.94], [5.36, 10.52, 36.9], [3.95, 0.32, 36.9], [2.31, 0.29, 34.85], [0.65, 10.51, 34.83], [5.42, 10.53, 32.73], [3.99, 0.32, 32.78], [2.13, 0.38, 30.97], [0.66, 10.53, 30.66], [4.97, 6.46, 52.77], [3.85, 8.5, 53.54], [2.33, 8.5, 51.35], [0.67, 6.46, 51.16], [5.34, 6.45, 49.14], [3.92, 8.49, 49.2], [2.3, 8.5, 47.12], [0.65, 6.46, 47.12], [5.36, 6.44, 45.08], [3.95, 8.48, 45.08], [2.3, 8.5, 43.03], [0.65, 6.46, 43.03], [5.36, 6.44, 40.99], [3.95, 8.48, 40.99], [2.3, 8.5, 38.94], [0.65, 6.46, 38.94], [5.36, 6.44, 36.9], [3.95, 8.48, 36.9], [2.35, 8.5, 34.82], [0.67, 6.47, 34.88], [5.44, 6.42, 32.81], [4.03, 8.47, 32.75], [2.03, 8.39, 31.09], [0.44, 6.41, 30.63], [4.97, 2.38, 52.77], [3.85, 4.42, 53.54], [2.33, 4.41, 51.35], [0.67, 2.37, 51.16], [5.34, 2.37, 49.14], [3.92, 4.41, 49.2], [2.3, 4.42, 47.12], [0.65, 2.37, 47.12], [5.36, 2.36, 45.08], [3.95, 4.4, 45.08], [2.3, 4.42, 43.03], [0.65, 2.37, 43.03], [5.36, 2.36, 40.99], [3.95, 4.4, 40.99], [2.3, 4.42, 38.94], [0.65, 2.37, 38.94], [5.36, 2.36, 36.9], [3.95, 4.4, 36.9], [2.29, 4.42, 34.88], [0.67, 2.35, 34.9], [5.34, 2.39, 32.93], [3.96, 4.43, 32.83], [2.04, 4.46, 31.08], [0.51, 2.39, 30.88]], "relaxed_positions_A": [[3.06, 0.05, 6.94], [1.2, 4.62, 6.97], [4.97, 1.53, 6.97], [3.05, 3.05, 8.47], [6.12, 12.24, 8.63], [4.69, 4.71, 10.19], [1.43, 1.41, 10.19], [6.12, 3.06, 11.54], [3.06, 6.12, 11.54], [4.46, 1.66, 12.89], [1.66, 4.46, 12.89], [0.0, 0.0, 14.49], [3.06, 3.06, 14.49], [1.66, 1.66, 16.09], [4.46, 4.46, 16.09], [3.06, 0.0, 17.44], [0.0, 3.06, 17.44], [1.4, 4.72, 18.79], [4.72, 1.4, 18.79], [3.06, 3.06, 20.38], [0.0, 0.0, 20.38], [4.72, 4.72, 21.98], [1.4, 1.4, 21.98], [6.12, 3.06, 23.33], [3.06, 6.12, 23.33], [4.51, 1.64, 24.69], [1.62, 4.48, 24.72], [6.02, 12.07, 26.34], [3.05, 3.03, 26.25], [1.73, 1.5, 27.77], [4.21, 4.46, 28.04], [5.98, 2.89, 28.73], [3.06, 6.17, 6.94], [1.2, 10.75, 6.97], [4.97, 7.65, 6.97], [3.05, 9.17, 8.47], [6.12, 6.12, 8.63], [4.69, 10.83, 10.19], [1.43, 7.53, 10.19], [6.12, 9.18, 11.54], [3.06, 12.24, 11.54], [4.46, 7.78, 12.89], [1.66, 10.58, 12.89], [0.0, 6.12, 14.49], [3.06, 9.18, 14.49], [1.66, 7.78, 16.09], [4.46, 10.58, 16.09], [3.06, 6.12, 17.44], [0.0, 9.18, 17.44], [1.4, 10.84, 18.79], [4.72, 7.52, 18.79], [3.06, 9.18, 20.38], [0.0, 6.12, 20.38], [4.72, 10.84, 21.98], [1.4, 7.52, 21.98], [6.12, 9.18, 23.33], [3.06, 12.24, 23.33], [4.5, 7.76, 24.69], [1.63, 10.6, 24.63], [6.01, 6.03, 26.43], [3.04, 9.19, 26.19], [1.75, 7.76, 27.82], [4.18, 10.64, 27.92], [0.15, 9.53, 28.6], [4.99, 10.54, 52.78], [3.86, 0.34, 53.54], [2.35, 0.34, 51.35], [0.69, 10.54, 51.16], [5.36, 10.53, 49.14], [3.94, 0.33, 49.2], [2.32, 0.34, 47.13], [0.67, 10.54, 47.13], [5.38, 10.52, 45.08], [3.97, 0.32, 45.08], [2.32, 0.34, 43.04], [0.67, 10.54, 43.04], [5.38, 10.52, 40.99], [3.97, 0.32, 40.99], [2.32, 0.34, 38.95], [0.67, 10.54, 38.95], [5.38, 10.52, 36.9], [3.97, 0.32, 36.9], [2.33, 0.29, 34.83], [0.66, 10.51, 34.84], [5.44, 10.53, 32.74], [4.01, 0.32, 32.77], [2.16, 0.4, 30.92], [0.68, 10.54, 30.69], [4.99, 6.46, 52.78], [3.86, 8.5, 53.54], [2.35, 8.5, 51.35], [0.69, 6.46, 51.16], [5.36, 6.45, 49.14], [3.94, 8.49, 49.2], [2.32, 8.5, 47.13], [0.67, 6.46, 47.13], [5.38, 6.44, 45.08], [3.97, 8.48, 45.08], [2.32, 8.5, 43.04], [0.67, 6.46, 43.04], [5.38, 6.44, 40.99], [3.97, 8.48, 40.99], [2.32, 8.5, 38.95], [0.67, 6.46, 38.95], [5.38, 6.44, 36.9], [3.97, 8.48, 36.9], [2.36, 8.5, 34.82], [0.68, 6.47, 34.89], [5.45, 6.41, 32.83], [4.05, 8.46, 32.75], [2.06, 8.39, 31.06], [0.44, 6.41, 30.66], [4.99, 2.38, 52.78], [3.86, 4.42, 53.54], [2.35, 4.42, 51.35], [0.69, 2.38, 51.16], [5.36, 2.37, 49.14], [3.94, 4.41, 49.2], [2.32, 4.42, 47.13], [0.67, 2.38, 47.13], [5.38, 2.36, 45.08], [3.97, 4.4, 45.08], [2.32, 4.42, 43.04], [0.67, 2.38, 43.04], [5.38, 2.36, 40.99], [3.97, 4.4, 40.99], [2.32, 4.42, 38.95], [0.67, 2.38, 38.95], [5.38, 2.36, 36.9], [3.97, 4.4, 36.9], [2.3, 4.42, 34.87], [0.68, 2.35, 34.92], [5.36, 2.39, 32.94], [3.97, 4.42, 32.83], [2.09, 4.47, 31.03], [0.52, 2.4, 30.9]], "largest_force_eV_per_A": 0.03}, "notes_on_the_results": {"known_limit": "Our DFT code often warns that a k-mesh, which is shifted off Γ, lacks the crystal's symmetry. For 107 bulk crystals with that warning, the HSE06 gaps were within 0.1 eV of VASP's. Its effect on the slabs is untested. ", "warnings": ["Cu₂HgSiTe₄'s bare levels, and so the dipole, are those of its partly filled plane, and may be far from a real surface's. So may the line-up, where the crystals hardly bond.", "In r²SCAN's narrower gaps the two crystals' bands overlap, so charge that passes between them may make the offsets too small.", "Alone, the slab of Cu₂HgSiTe₄ has rearranged, moving an atom of Cu by 1.3 Å. Its bare levels are that slab's, and the work is measured against it."]}, "run_times": ["structure search with the learned potential PET-MAD and D3 (136 atoms): 263 s on 16 vCPUs (AMD EPYC).", "r²SCAN+rVV10 potentials and edges of a bulk crystal in our DFT code, 2 runs (4 to 8 atoms): 6 to 10 s each on 16 vCPUs (AMD EPYC).", "HSE06 band edges of a bulk crystal in our DFT code, 2 runs (4 to 8 atoms): 7 to 24 s each on 16 vCPUs (AMD EPYC).", "r²SCAN+rVV10 relaxation of a slab in our DFT code, 5 runs (64 to 136 atoms): 94 to 860 s each on 16 vCPUs (AMD EPYC).", "r²SCAN+rVV10 single point of a slab in our DFT code, 5 runs (64 to 136 atoms): 48 to 379 s each on 16 vCPUs (AMD EPYC, Intel Xeon)."]}